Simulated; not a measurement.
{"reaction": "WO2Cl2 + CH3 → WO2Cl + CH3Cl", "what": "Abstraction in the gas: CH3 takes Cl from W.", "about": "One reaction of two uncharged molecules in the gas. The first is a precursor for atomic layer or chemical vapour deposition, a fragment of one or the product of its earlier exchanges, and the other a co-reactant, etchant, by-product or radical that it may meet. Such reactions run where doses overlap, and are only analogues of those on a surface. The reaction was listed by rule, so the same pair may react faster in another way, and its molecules may never have been made. Each is taken as a monomer, though some, such as BH3 and many of Al's, dimerise. Formulas show which atoms are joined, and no multiple bonds.", "method": {"program": "PySCF 2.15.1, in Gaussian basis sets with density fitting. Elements beyond Kr have scalar-relativistic core potentials, and lighter ones no relativity.", "search": "The learned potential OrbMol-v2 searched each molecule's shapes, conformers and spins. It sought the path from random guesses with the bonds half made, and by drawing the free molecules together, and followed each saddle down on both sides. Isomers of one complex are taken to interconvert freely.", "structures": "The lowest few forms of each molecule and the lowest path's saddles were relaxed in ωB97X-D3(BJ), in def2-TZVP with def2-SVP on C and H. So were that path's intermediates, and the reactants' complex and the deepest one where the potential binds them by over 34 kJ/mol, in one whole spin. That functional also gave the harmonic vibrations (by finite differences), the dipoles, the Mayer bond orders and the Hirshfeld charges, whose free atoms are spherical, spin-restricted Hartree–Fock ones.", "energies": "Single points on those structures in def2-TZVPD, with no counterpoise correction. ωB97M-V is the main method, and each molecule has the spin that is lowest in it. Open shells are unrestricted, and so is a singlet saddle, pair's complex or molecule with a partly filled d shell, where ωB97X-D3(BJ) finds that lower. Those states were tested for stability only in that functional, from which the others start. The d⁰ molecules of Cr, Ru and Os were tested too, unless a doubt says otherwise, but are taken as open shells only where all four functionals prefer that by 8 kJ/mol or more, since exact exchange favours it. Other singlet molecules are restricted and untested. r²SCAN has no exact exchange, and usually puts barriers too low. Spin–orbit coupling is left out, but for the levels of free O, OH and halogen atoms, which are from separate first-order PBE0 runs in our DFT code.", "CCSD(T)": "On restricted Hartree–Fock orbitals with a frozen core, in def2-TZVPP, plus MP2's change on going to def2-QZVPP. It isn't extrapolated to a complete basis. Transition metals' outer s and p shells, and the d shells of Ga to Br and In to I, are correlated in these valence bases with no counterpoise correction, which overbinds their saddles and complexes (by up to 26 kJ/mol, or 39%, in a few tests in MP2).", "thermal_terms": "Ideal gases at 1 bar, of rigid rotors with unscaled harmonic vibrations, each in one conformer. The entropy of modes under about 100 cm⁻¹ is damped by Grimme's formula. All the methods share these terms.", "rates": "Transition-state theory from the free reactants over each saddle, with Eckart's tunnelling. That is in series with their meeting, as hard spheres 5 Å across, and with the products' parting, by detailed balance with such a meeting (or for a single product, with its falling apart at kT/h). They're forward rates, in the limit of high pressure, with any complex in a steady state. An error of 10 kJ/mol changes one eightfold at 300 °C. The shared entropies' error can be tenfold too, and isn't in the spread."}, "known_errors": ["Against measurements on small molecules, ωB97M-V missed three of our five marks. Its reaction enthalpies are off by 7 kJ/mol on average (8%) in 27 cases with no transition metal, which passed, and by 20 (24%) in 14 with one, which missed. Its 16 rates of abstraction are off threefold on average, which passed. Its 12 other rates are off twentyfold, and their changes between like cases by 106%, which missed. The worst are its only two of transition metals: Ti(NMe2)4 with NH3 is ten million times too slow, for no known reason, and Fe(CO)4 with H2, which changes spin, 20,000 times too fast. Its 20 activation energies are off by 7 kJ/mol (42%), which missed. In that order CCSD(T), which lacks that Ti case, is off by 6%, 16%, elevenfold, eightfold and 21%. Four more cases have no calculated rate. Nearly all the rates are of silanes and germanes, and none is of Mo, W, Ru, Rh or Ir, nor of an exchange between centres, a silylation, an addition to an oxo or a transfer of O.", "In 47 random cases with a rate, most of them small, a separate search from other random starts gave one over ten times higher in 1 (2%), by 300,000 times, and over ten times lower in 2.", "DFT refines only the potential's lowest saddle for a stage, unless that fails. "], "molecules": {"WO2Cl2": {"spin": "singlet", "reacting_bonds": ["W–Cl 2.25 Å, order 1.09"], "charges_e": ["W +0.78"], "dipole_D": 1.84, "symmetry_number": 2}, "CH3": {"spin": "doublet", "dipole_D": 0.0, "symmetry_number": 6}, "WO2Cl": {"spin": "doublet", "charges_e": ["W +0.77"], "dipole_D": 2.35, "symmetry_number": 1}, "CH3Cl": {"spin": "singlet", "reacting_bonds": ["C–Cl 1.77 Å, order 0.97"], "charges_e": ["C -0.08"], "dipole_D": 1.95, "symmetry_number": 3}}, "reaction_enthalpy_at_298_K_kJ_mol": {"ωB97M-V": 82.1, "PW6B95-D3(BJ)": 90.8, "PBE0-D3(BJ)": 93.9, "r²SCAN-D4": 118.7, "CCSD(T)": 97.1, "range": "36.6 kJ/mol, 38% of their mean size", "signs": "agree"}, "of_which_zero_point_kJ_mol": 16.0, "reaction_entropy_at_298_K_J_mol_K": 23.2, "ωB97M-V_reaction_free_energy_at_1_bar_kJ_mol": {"100 °C": 73.7, "200 °C": 72.1, "300 °C": 70.8, "400 °C": 69.7}, "paths": [{"whole_spin": "doublet", "tries": 264, "path": "The lowest found. A lower one may exist.", "stages": [{"saddle_between": "the reactants' complex and the products' complex, by descents in DFT", "imaginary_mode_cm-1": "550i", "enthalpy_over_the_free_reactants_at_298_K_kJ_mol": {"ωB97M-V": 66.2, "PW6B95-D3(BJ)": 50.1, "PBE0-D3(BJ)": 48.7, "r²SCAN-D4": 50.6, "CCSD(T)": 68.6, "range": "19.9 kJ/mol, 35% of their mean size", "signs": "agree"}, "of_which_zero_point_kJ_mol": 11.5, "entropy_at_298_K_J_mol_K": -122.5, "parting": ["W–Cl 2.29 Å, order 0.94"], "forming": ["C–Cl 2.18 Å, order 0.42"], "other_bonds_between_the_two": ["W–C 3.91 Å, order 0.16"], "charge_on_the_first_reactants_atoms_e": -0.12, "spin_on_them": 0.5, "structure_Å": "W 0.00 0.00 0.00; Cl -1.23 1.34 1.39; Cl -1.57 -0.41 -1.61; O 1.35 0.81 -0.65; O 0.48 -1.44 0.77; C -3.31 1.84 0.98; H -3.22 2.49 0.10; H -3.59 2.33 1.91; H -3.74 0.85 0.80"}], "lowest_complexes_found": [{"what": "the reactants' complex", "enthalpy_over_the_free_reactants_at_298_K_kJ_mol": {"ωB97M-V": -3.8, "PW6B95-D3(BJ)": -8.1, "PBE0-D3(BJ)": -6.3, "r²SCAN-D4": -6.1, "range": "4.3 kJ/mol, of values near zero", "signs": "agree"}, "entropy_at_298_K_J_mol_K": -126.2, "parting": ["W–Cl 2.28 Å, order 1.05"], "forming": ["C–Cl 3.15 Å, order 0.00"], "other_bonds_between_the_two": ["W–C 2.79 Å, order 0.29"], "charge_on_the_first_reactants_atoms_e": -0.12, "spin_on_them": 0.22}]}], "rates": {"°C": [100, 200, 300, 400], "log10_rate_constant_cm3_per_molecule_and_s": {"ωB97M-V": [-22.2, -20.2, -18.8, -17.9], "PW6B95-D3(BJ)": [-21.0, -18.7, -17.4, -16.6], "PBE0-D3(BJ)": [-21.4, -18.8, -17.4, -16.6], "r²SCAN-D4": [-24.9, -21.4, -19.2, -17.6], "CCSD(T)": [-22.6, -20.4, -19.0, -18.1], "range": [3.9, 2.7, 1.8, 1.5]}, "ωB97M-V_log10_chance_per_collision": [-13.0, -11.0, -9.7, -8.8], "ωB97M-V_limited_at_300_°C_by": "a saddle", "ωB97M-V_tunnelling_factor_at_the_highest_saddle": [1.0, 1.0, 1.0, 1.0]}, "doubts": ["An open 5d shell has strong spin–orbit coupling, which is left out, and can move these energies by tens of kJ/mol."], "run_times": ["search over shapes, conformers and spins, with the learned potential OrbMol-v2, 4 runs (4 to 5 atoms): 13 to 18 s each on 4 vCPUs (AMD EPYC, Intel Xeon).", "ωB97X-D3(BJ) relaxations and vibrations, and single points in four functionals, in PySCF (5 atoms): 180 s on 8 vCPUs (AMD EPYC).", "ωB97X-D3(BJ) relaxations and vibrations, and single points in four functionals, in PySCF, 2 runs (4 to 5 atoms): 17 to 38 s each on 4 vCPUs (AMD EPYC).", "ωB97X-D3(BJ) relaxations and vibrations, and single points in four functionals, in PySCF (4 atoms): 303 s on 16 vCPUs (AMD EPYC).", "search for a reaction's path, with the learned potential OrbMol-v2, 2 runs (9 atoms): 282 to 435 s each on 16 vCPUs (AMD EPYC, Intel Xeon).", "ωB97X-D3(BJ) saddle search and vibrations, and single points in four functionals, in PySCF (9 atoms): 1,209 s on 8 vCPUs (AMD EPYC).", "ωB97X-D3(BJ) relaxation of a complex, its vibrations, and single points in four functionals, in PySCF (9 atoms): 818 s on 8 vCPUs (AMD EPYC).", "CCSD(T) in a triple-zeta basis, and MP2 in that and a quadruple-zeta one, in PySCF (9 atoms): 4,691 s on 16 vCPUs (AMD EPYC).", "CCSD(T) in a triple-zeta basis, and MP2 in that and a quadruple-zeta one, in PySCF, 2 runs (4 to 5 atoms): 248 to 308 s each on 8 vCPUs (AMD EPYC).", "CCSD(T) in a triple-zeta basis, and MP2 in that and a quadruple-zeta one, in PySCF, 2 runs (4 to 5 atoms): 11 to 18 s each on 4 vCPUs (AMD EPYC)."]}